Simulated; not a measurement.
{"formula": "Ba3Rh4Si16", "space_group": "I4/mmm", "property": "plasma frequency and Fermi velocity", "method": {"name": "r²SCAN", "program": "The DFT code and BoltzTraP2 26.3.1", "known_error": "In our tests on 28 metals, its plasma frequencies missed the measured ones by 13% in the median and were mostly too high, most of all in the magnets Fe and FeSn, at 1.7 and 2.6 times the measured."}, "notes": ["BoltzTraP2 interpolated the bands from 2310 irreducible k-points. The sums over the Fermi surface are at 300 K, without spin–orbit coupling. The plasma frequency is Drude's, unscreened. All electrons are taken to have one mean free path λ, which isn't calculated. Correlations that make electrons heavier are left out."], "structure": {"cell": {"a": 6.271, "c": 21.743}, "sites": [["Ba", "2a", 0, 0, 0], ["Ba", "4d", 0, 0.5, 0.25], ["Rh", "8g", 0, 0.5, 0.089], ["Si", "4e", 0, 0, 0.1964], ["Si", "4e", 0, 0, 0.3096], ["Si", "8j", 0.2293, 0.5, 0], ["Si", "16m", 0.2575, 0.2575, 0.3678]], "relaxed_in": "r²SCAN", "starting_structure": "a guess, made by putting other elements into another crystal's structure, and relaxing or resizing it with learned potentials"}, "values": {"plasma_frequency_eV": 3.45, "rms_fermi_velocity_1e5_m_per_s": 4.41, "resistivity_times_mean_free_path_1e-16_ohm_m2": 19.9, "lowest_plasma_frequency_eV": 2.48, "highest_plasma_frequency_eV": 3.84, "resistivity_times_mean_free_path_along_best_axis_1e-16_ohm_m2": 16.5, "resistivity_times_mean_free_path_along_worst_axis_1e-16_ohm_m2": 33.7}, "ground_state": {"method": "r²SCAN", "program": "dft", "energy_above_hull_meV_per_atom": 96, "magnetic_order": "none"}, "notes_on_the_results": {"notes": ["The plasma frequency is 3.84 eV in the ab plane and 2.48 along c, with a root mean square of 3.45. On their own k-mesh, these sums have 0.43 states per eV and atom at the Fermi level.", "The resistivity times λ is 16.5 × 10⁻¹⁶ Ω m² in the ab plane and 33.7 along c, with a harmonic mean of 19.9."]}, "run_times": {"this_property": ["r²SCAN single point with band energies, 13 runs (23 atoms, 100 k-points): from 10 s (bands at 30 k-points) to 68 s (bands at 770 k-points) on 16 vCPUs (AMD EPYC), summing to 8.7 min.", "BoltzTraP2, band interpolation and Boltzmann transport, 6 runs (23 atoms, 8 bands): from 3 s (30 irreducible k-points) to 51 s (2,310 irreducible k-points) on 4 vCPUs (AMD EPYC), summing to 75 s.", "Together these used 2.4 vCPU-hours."]}}